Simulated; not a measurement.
{"property": "energy of slip along a plane", "host": "ZrN", "host_structure": "rock-salt", "slip": "slip by 1/2[1 -1 0] on (1 1 0)", "condition": "−3% of normal strain", "series": ["The slip by 1/2[1 -1 0] on (1 1 0) in rock-salt ZrN, by normal strain"], "definition": "It's the generalised stacking-fault energy: the excess over the perfect crystal, for each unit of area, as the crystal above a plane slips on that below. Its highest value is the unstable fault energy, and isn't a dislocation's Peierls barrier. On the straight path the atoms and the cell relax only along the normal. Its second half mirrors its first. No atom relaxes along the vector, and the plane keeps its smallest cell, so a lower route may exist. The strain lies along the normal, with the plane's lattice held. Every functional's energy is at r²SCAN's constant normal stress, and counts the work done against that, which is most of the strain's effect, so their agreement on it says little.", "method": "r²SCAN, with plane waves and PAW, in a leaning periodic cell of 28 atoms with no vacuum, and one slip plane in its 22 Å. The learned potential PET-MAD mapped 121 shifts, up to 1.1 Å to either side of the straight path, in the unstrained neutral crystal. It found no route over 4% lower, and r²SCAN's top fell by under 2% when it was shaken and freed sideways. The plane waves faded out smoothly about a cutoff of 510 eV, with Gaussian smearing of 0.2 eV, and energies are taken to zero width. It was relaxed on 10×7×1 k-points, and its energy is on 17×12×2 (generalised). The DFT code's search for lower electronic states ran on each final structure, and included magnetic ones. PBEsol, RPBE and LDA repeated the highest points as single points on r²SCAN's structures, at 480, 480 and 480 eV. The structures were scaled by 0.993 for PBEsol, 1.007 for RPBE and 0.987 for LDA, which brings the pure host to that functional's own volume. There is no spin–orbit coupling, and no vibration or temperature. Neighbours are listed out to 2.80 Å, or to 1.22 times the nearest one's distance if that is more.", "known_errors": "The energy of slip hasn't been checked against measurements. Cells half as long again moved six curves' tops by 0.3% on average. A search on a wider grid, with about four times the points, found no lower unbroken path for any of 20 curves drawn at random. The effect of strain or of carriers hasn't been checked against measurements.", "geometry_r2SCAN": {"vector_in_the_printed_cells_ang": [3.243, 0.0, 0.0], "its_length_ang": 3.243, "gap_between_the_atomic_planes_ang": 1.573}, "straight_path": {"highest_energy_mJ_per_m2": {"r2SCAN": 2011, "PBEsol": 2156, "RPBE": 1826, "LDA": 2251}, "agreement": "The methods agree on the sign. They span 425, or 21% of their mean size.", "its_share_of_the_vector": 0.5, "steepest_slope_r2SCAN_GPa": 29.37, "curve_r2SCAN": {"share_of_the_vector": [0.083, 0.167, 0.25, 0.333, 0.417, 0.5], "energy_mJ_per_m2": [428, 1195, 1720, 1945, 2002, 2011], "restoring_stress_GPa": [27.39, 25.6, 13.37, 4.43, 0.71, 0.0], "expansion_along_the_normal_ang": [0.05, 0.17, 0.28, 0.35, 0.38, 0.38], "shortest_distance_across_the_plane_ang": ["N–Zr 2.14", "Zr–N 2.12", "Zr–N 2.12", "Zr–N 2.11", "N–Zr 2.10", "Zr–N 2.10"]}, "at_the_highest_point_r2SCAN": {"on_the_coarser_mesh_mJ_per_m2": 2012, "nearest_inequivalent_atoms": [{"element": "N", "height_ang": -2.53, "neighbours_ang": "2 Zr at 2.212, 2 Zr at 2.263, 2 Zr at 2.293", "bader_charge_e": -1.98}, {"element": "Zr", "height_ang": -2.51, "neighbours_ang": "2 N at 2.185, 2 N at 2.276, 2 N at 2.293", "bader_charge_e": 2.05}, {"element": "N", "height_ang": -1.05, "neighbours_ang": "1 Zr at 2.098, 2 Zr at 2.185, 2 Zr at 2.293", "bader_charge_e": -1.9}, {"element": "Zr", "height_ang": -1.02, "neighbours_ang": "1 N at 2.098, 2 N at 2.212, 2 N at 2.293", "bader_charge_e": 1.84}, {"element": "N", "height_ang": 1.07, "neighbours_ang": "1 Zr at 2.098, 2 Zr at 2.185, 2 Zr at 2.293", "bader_charge_e": -1.9}, {"element": "N", "height_ang": 2.55, "neighbours_ang": "2 Zr at 2.212, 2 Zr at 2.263, 2 Zr at 2.293", "bader_charge_e": -1.98}], "cell_ang": [[3.243, 0.0, 0.0], [0.0, 4.586, 0.0], [-1.621, 0.0, 22.401]], "atoms_ang": ["Zr 1.621 2.293 0.824", "N 1.621 0.000 0.828", "Zr 0.000 0.000 2.404", "N 0.000 2.293 2.397", "Zr 1.621 2.293 3.964", "N 1.621 0.000 3.969", "Zr 0.000 0.000 5.530", "N 0.000 2.293 5.542", "Zr 1.621 2.293 7.121", "N 1.621 0.000 7.117", "Zr 0.000 0.000 8.715", "N 0.000 2.293 8.700", "Zr 1.621 2.293 10.204", "N 1.621 0.000 10.179", "Zr 1.621 0.000 12.276", "N 1.621 2.293 12.302", "Zr 0.000 2.293 13.766", "N 0.000 0.000 13.781", "Zr 1.621 0.000 15.360", "N 1.621 2.293 15.363", "Zr 0.000 2.293 16.950", "N 0.000 0.000 16.938", "Zr 1.621 0.000 18.517", "N 1.621 2.293 18.512", "Zr 0.000 2.293 20.076", "N 0.000 0.000 20.083", "Zr 1.621 0.000 21.656", "N 1.621 2.293 21.653"]}}, "perfect_crystal_r2SCAN": {"space_group": "Fm-3m (225)", "unstrained_cell_to_which_the_indices_refer": {"a_ang": 4.586, "b_ang": 4.586, "c_ang": 4.586, "alpha": 90.0, "beta": 90.0, "gamma": 90.0}, "bulk_modulus_at_fixed_shape_and_sites_GPa": 262, "stress_xx_yy_zz_GPa_tension_positive": [-7.2, -3.3, -15.4], "atoms": [{"element": "Zr", "neighbours_ang": "4 N at 2.259, 2 N at 2.293", "bader_charge_e": 1.97}, {"element": "N", "neighbours_ang": "4 Zr at 2.259, 2 Zr at 2.293", "bader_charge_e": -1.97}]}, "run_times": ["r²SCAN relaxation of the perfect crystal, in the DFT code (2 atoms): 22 s on 8 vCPUs (AMD EPYC).", "a search of paths of slip on the learned potential PET-MAD (16 atoms): 37 s on 16 vCPUs (AMD EPYC).", "r²SCAN single points of the perfect crystal, in the DFT code (28 atoms): 185 s on 8 vCPUs (Intel Xeon).", "r²SCAN relaxations and single points along a slip, in the DFT code, 7 runs (28 atoms): 143 to 649 s each on 16 vCPUs (AMD EPYC, AMD EPYC 9755, Intel Xeon).", "PBEsol search for the perfect crystal's volume, in the DFT code (2 atoms): 23 s on 8 vCPUs (Intel Xeon).", "PBEsol single points on r²SCAN's structures, in the DFT code (28 atoms): 146 s on 16 vCPUs (AMD EPYC 9755).", "RPBE search for the perfect crystal's volume, in the DFT code (2 atoms): 23 s on 8 vCPUs (Intel Xeon).", "RPBE single points on r²SCAN's structures, in the DFT code (28 atoms): 191 s on 16 vCPUs (Intel Xeon).", "LDA search for the perfect crystal's volume, in the DFT code (2 atoms): 22 s on 8 vCPUs (Intel Xeon).", "LDA single points on r²SCAN's structures, in the DFT code (28 atoms): 124 s on 16 vCPUs (AMD EPYC 9755)."]}